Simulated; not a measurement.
{"title": "Br dissolved in PtAl₂, between its sites and at its vacancies", "series": ["Br in intermetallic compounds, at vacancies", "Br in intermetallic compounds, between the sites", "Light impurities in PtAl₂, at Al vacancies", "Light impurities in PtAl₂, at Pt vacancies", "Light impurities in PtAl₂, between the sites"], "method": "Plane-wave PAW DFT in VASP 6.6.1, in a neutral periodic cell of the ideal crystal, of fixed size, with no spin–orbit coupling. The supercells have no spin, though PBEsol tested the guest's main structures for a moment. The learned potentials PET-OMat-S 1.0 and PET-MAD-S 1.6 proposed structures and shaped the optimiser's steps, and give none of the values. r²SCAN relaxed them with quicker settings: a coarse 2×2×2 k-mesh, a smearing of 0.2 eV, a cutoff of 400 eV, and softer PAW datasets, some with fewer semicore shells. Those also gave the guest's force constants, by central differences with the host held still. Its final energies are single points at 500 eV, with the recommended or harder datasets, on a 5×5×5 mesh in the coarse mesh's density (Harris's energy), extrapolated from a smearing of 0.1 eV to none. For those each structure was given any symmetry that it had within 0.1 Å, and stretched to those datasets' lattice, which was relaxed at 800 eV. r²SCAN+rVV10, PBEsol and RPBE gave single points at those structures on the coarse mesh, stretched to each one's own lattice (for r²SCAN+rVV10 only to first order, by the pressure), and take r²SCAN's correction for the mesh and its force constants. Each relaxed its own gases and elements.", "search": "Each potential relaxed the guest from starts all over the crystal and within 2.8 Å of each vacancy, and shook the lowest forms. Forms with a neighbour of another element in the vacancy, and the guest at that neighbour's site, were also sought. r²SCAN screened the unlike low ones by single points, and relaxed the likeliest. A lower form can be missed, and the guest meets no other defect or guest. Twenty random cases were searched again, harder and from another seed but with the same potentials. They gave no lower interstitial, and one trap that was 0.04 eV lower. ", "definitions": "A solution energy is that of putting one guest atom in the crystal, in the lowest form found, and is positive where that costs energy. It's static unless it has the zero-point energies, of the guest and the gas alone. At a vacancy the guest may take the empty site or lie beside it, and the removed atom joins its own pure element (face-centred cubic Al; face-centred cubic Pt), so those energies are lower in a crystal that is poor in that element, and the sites are not for one equilibrium. A binding energy is that gained when an interstitial guest meets a vacancy that is already there. A solubility is the guests per host atom in equilibrium with 1 bar of each named gas, for an ideal gas and guests that don't meet. Above about −2 it only says how far the guest's activity must fall for the solution to be dilute, and any compound that the guest forms with the host would cap it. Values at a temperature count the guest's own harmonic vibrations and its equivalent places, but not the host's vibrations, expansion, melting or changes of phase, which can be worth a decade or two. A relaxation volume is the defect's swelling of the crystal at a fixed shape: the rise in the cell's pressure times its volume, over the bulk modulus for an even scaling of the perfect crystal. A free crystal's can differ much where the crystal is anisotropic or its atoms shift under pressure, and a small one even in sign. The strain energy is roughly what the even swelling would release, and hasn't been taken off.", "known_errors": "We found no sound measurement for this sort of guest and host, so these values are unchecked. In tests, a still finer mesh moved solution and binding energies by up to 0.07 eV (6%) in eight cases, harder datasets at 600 eV by up to 0.04 eV (1%) in six, and a self-consistent density moved five solution energies by up to 0.03 eV (1%). Seventeen metals' vacancies were within 3% of a second program's. The fine mesh's own correction can be 0.6 eV (20 to 60%), so the other methods, which borrow it, aren't wholly independent. The cell's size wasn't tested. Relaxation volumes come from the coarse mesh, and were up to 12% off for five interstitials, and probably about 20% for copper's vacancy, though one doubtful test gave 50%.", "doubts": ["Some of these results are doubtful; see the notes after them."], "host": {"name": "PtAl₂", "structure": "fluorite", "space_group": "Fm-3m (225)", "r²SCAN lattice constants, Å": [5.902, 5.902, 5.902], "r²SCAN bulk modulus, under a uniform stretch with no relaxation, GPa": 143, "supercell": "96 sites, about 12 Å or more from their images", "formation energy, eV per atom": {"r²SCAN": -0.98, "r²SCAN+rVV10": -0.95, "PBEsol": -0.87, "RPBE": -0.89}, "r²SCAN mean Bader charges, e": {"Pt": -3.83, "Al": 1.91}}, "forms": {"as an interstitial": {"solution energy, eV": {"from Br₂ gas": {"static": {"r²SCAN": 1.1, "r²SCAN+rVV10": 0.91, "PBEsol": 0.82, "RPBE": 1.47}, "with zero-point energies": {"r²SCAN": 1.11, "r²SCAN+rVV10": 0.92, "PBEsol": 0.83, "RPBE": 1.48}}, "from HBr, leaving H₂": {"static": {"r²SCAN": 1.64, "r²SCAN+rVV10": 1.45, "PBEsol": 1.35, "RPBE": 1.94}, "with zero-point energies": {"r²SCAN": 1.63, "r²SCAN+rVV10": 1.44, "PBEsol": 1.34, "RPBE": 1.94}}}, "agreement": "r²SCAN, r²SCAN+rVV10, PBEsol and RPBE put the static solution energy from Br₂ gas from 0.82 to 1.47 eV, a spread of 59% of r²SCAN's value.", "log₁₀ of the solubility in this form": {"under Br₂": {"100 °C": {"r²SCAN": -19.0, "r²SCAN+rVV10": -16.5, "PBEsol": -15.2, "RPBE": -23.9}, "400 °C": {"r²SCAN": -12.2, "r²SCAN+rVV10": -10.8, "PBEsol": -10.1, "RPBE": -14.9}, "800 °C": {"r²SCAN": -8.9, "r²SCAN+rVV10": -8.1, "PBEsol": -7.6, "RPBE": -10.7}}, "under HBr and H₂": {"100 °C": {"r²SCAN": -26.7, "r²SCAN+rVV10": -24.0, "PBEsol": -22.7, "RPBE": -30.8}, "400 °C": {"r²SCAN": -16.6, "r²SCAN+rVV10": -15.2, "PBEsol": -14.4, "RPBE": -18.9}, "800 °C": {"r²SCAN": -11.9, "r²SCAN+rVV10": -11.0, "PBEsol": -10.5, "RPBE": -13.3}}}, "r²SCAN's lowest form": {"form": "The guest is on a site of Pt, 0.5 Å from its centre. An atom of Pt (3.4 Å from the guest) lies off the sites, or shares one.", "guest's nearest atoms' distances, Å": {"Al": [2.69, 2.69, 2.69, 2.69, 3.14, 3.14, 3.14, 3.14], "Pt": [3.42]}, "guest's Bader charge, e": -1.07, "guest's Bader volume, Å³": 28.2, "quanta of the guest's vibrations, meV": [11, 11, 16], "relaxation volume, Å³": 22.3, "strain energy of the fixed cell, eV": 0.13, "atoms around the guest (x y z from it, Å)": "Al -1.69 1.24 -1.69; Al 1.69 1.24 -1.69; Al -1.69 1.24 1.69; Al 1.69 1.24 1.69; Al -1.64 -2.12 -1.64; Al 1.64 -2.12 -1.64; Al -1.64 -2.12 1.64; Al 1.64 -2.12 1.64; Pt 0.00 -3.42 0.00"}}, "at the Al vacancy": {"lone vacancy's formation energy, eV": {"r²SCAN": 2.42, "r²SCAN+rVV10": 2.49, "PBEsol": 2.45, "RPBE": 2.06}, "solution energy, with the making of the vacancy, eV": {"from Br₂ gas": {"static": {"r²SCAN": 2.57, "r²SCAN+rVV10": 2.41, "PBEsol": 2.16, "RPBE": 2.59}, "with zero-point energies": {"r²SCAN": 2.58, "r²SCAN+rVV10": 2.42, "PBEsol": 2.17, "RPBE": 2.6}}, "from HBr, leaving H₂": {"static": {"r²SCAN": 3.11, "r²SCAN+rVV10": 2.94, "PBEsol": 2.69, "RPBE": 3.06}, "with zero-point energies": {"r²SCAN": 3.1, "r²SCAN+rVV10": 2.93, "PBEsol": 2.68, "RPBE": 3.06}}}, "binding energy, eV": {"static": {"r²SCAN": 0.95, "r²SCAN+rVV10": 1.0, "PBEsol": 1.12, "RPBE": 0.94}, "with zero-point energies": {"r²SCAN": 0.95, "r²SCAN+rVV10": 0.99, "PBEsol": 1.11, "RPBE": 0.93}}, "agreement": "r²SCAN, r²SCAN+rVV10, PBEsol and RPBE put the static binding energy from 0.94 to 1.12 eV, a spread of 19% of r²SCAN's value.", "log₁₀ of the vacancies per host atom that would trap half of the guests": {"100 °C": {"r²SCAN": -12.4, "r²SCAN+rVV10": -13.0, "PBEsol": -14.5, "RPBE": -12.1}, "400 °C": {"r²SCAN": -6.6, "r²SCAN+rVV10": -6.9, "PBEsol": -7.8, "RPBE": -6.5}, "800 °C": {"r²SCAN": -4.0, "r²SCAN+rVV10": -4.2, "PBEsol": -4.7, "RPBE": -3.9}}, "in r²SCAN": {"form": "The guest is on a site of Al, 0.0 Å from its centre.", "guest's nearest atoms' distances, Å": {"Pt": [2.69, 2.69, 2.69, 2.69], "Al": [3.05, 3.05, 3.05, 3.05, 3.05, 3.05]}, "guest's Bader charge, e": -0.38, "guest's Bader volume, Å³": 21.5, "quanta of the guest's vibrations, meV": [15, 15, 15], "relaxation volume, Å³": 10.4, "strain energy of the fixed cell, eV": 0.03, "atoms around the guest (x y z from it, Å)": "Pt 1.55 1.55 1.55; Pt -1.55 -1.55 1.55; Pt 1.55 -1.55 -1.55; Pt -1.55 1.55 -1.55; Al 0.00 -3.05 0.00; Al 0.00 3.05 0.00; Al -3.05 0.00 0.00; Al 3.05 0.00 0.00; Al 0.00 0.00 -3.05; Al 0.00 0.00 3.05"}}, "at the Pt vacancy": {"lone vacancy's formation energy, eV": {"r²SCAN": 3.88, "r²SCAN+rVV10": 3.85, "PBEsol": 3.54, "RPBE": 3.51}, "solution energy, with the making of the vacancy, eV": {"from Br₂ gas": {"static": {"r²SCAN": 2.54, "r²SCAN+rVV10": 2.39, "PBEsol": 2.25, "RPBE": 2.71}, "with zero-point energies": {"r²SCAN": 2.55, "r²SCAN+rVV10": 2.39, "PBEsol": 2.26, "RPBE": 2.72}}, "from HBr, leaving H₂": {"static": {"r²SCAN": 3.08, "r²SCAN+rVV10": 2.92, "PBEsol": 2.79, "RPBE": 3.19}, "with zero-point energies": {"r²SCAN": 3.07, "r²SCAN+rVV10": 2.91, "PBEsol": 2.77, "RPBE": 3.18}}}, "binding energy, eV": {"static": {"r²SCAN": 2.44, "r²SCAN+rVV10": 2.38, "PBEsol": 2.11, "RPBE": 2.27}, "with zero-point energies": {"r²SCAN": 2.44, "r²SCAN+rVV10": 2.38, "PBEsol": 2.11, "RPBE": 2.27}}, "agreement": "r²SCAN, r²SCAN+rVV10, PBEsol and RPBE put the static binding energy from 2.11 to 2.44 eV, a spread of 14% of r²SCAN's value.", "log₁₀ of the vacancies per host atom that would trap half of the guests": {"100 °C": {"r²SCAN": -32.7, "r²SCAN+rVV10": -32.0, "PBEsol": -28.3, "RPBE": -30.5}, "400 °C": {"r²SCAN": -18.1, "r²SCAN+rVV10": -17.6, "PBEsol": -15.6, "RPBE": -16.8}, "800 °C": {"r²SCAN": -11.3, "r²SCAN+rVV10": -11.0, "PBEsol": -9.7, "RPBE": -10.5}}, "in r²SCAN": {"form": "The guest is on a site of Pt, 0.0 Å from its centre.", "guest's nearest atoms' distances, Å": {"Al": [2.91, 2.91, 2.91, 2.91, 2.91, 2.91, 2.91, 2.91]}, "guest's Bader charge, e": -1.09, "guest's Bader volume, Å³": 29.6, "quanta of the guest's vibrations, meV": [12, 12, 12], "relaxation volume, Å³": 18.1, "strain energy of the fixed cell, eV": 0.09, "atoms around the guest (x y z from it, Å)": "Al -1.68 -1.68 -1.68; Al -1.68 1.68 -1.68; Al 1.68 -1.68 -1.68; Al 1.68 1.68 -1.68; Al -1.68 -1.68 1.68; Al -1.68 1.68 1.68; Al 1.68 -1.68 1.68; Al 1.68 1.68 1.68"}}}, "notes_on_the_results": {"doubts": ["In the lowest interstitial at least one of the host's atoms has left its own site, which may take a high barrier. The values assume that such an atom stays near, though it may go off altogether and leave the guest with a vacancy. By the quicker settings, the guest in the undisturbed crystal lies about 3.3 eV higher, and would have a higher solution energy, a stronger binding to vacancies and perhaps a lower barrier, by up to that much."]}, "run_times": ["a perfect crystal, relaxed in r²SCAN in VASP, 4 runs (1 to 3 atoms): 50 to 246 s each on 32 vCPUs (AMD EPYC).", "a perfect crystal, relaxed in PBEsol in VASP, 3 runs (1 to 3 atoms): 27 to 56 s each on 32 vCPUs (AMD EPYC).", "a perfect crystal, relaxed in RPBE in VASP, 3 runs (1 to 3 atoms): 27 to 145 s each on 32 vCPUs (AMD EPYC).", "a perfect crystal, relaxed in r²SCAN+rVV10 in VASP, 3 runs (1 to 3 atoms): 52 to 120 s each on 32 vCPUs (AMD EPYC).", "a reference gas, relaxed in r²SCAN in VASP, with its vibrations, 3 runs (2 atoms): 171 to 225 s each on 16 vCPUs (AMD EPYC).", "a reference gas, relaxed in PBEsol in VASP, with its vibrations, 3 runs (2 atoms): 78 to 195 s each on 16 vCPUs (AMD EPYC).", "a reference gas, relaxed in RPBE in VASP, with its vibrations, 3 runs (2 atoms): 80 to 177 s each on 16 vCPUs (AMD EPYC).", "a reference gas, relaxed in r²SCAN+rVV10 in VASP, with its vibrations, 3 runs (2 atoms): 389 to 766 s each on 16 vCPUs (AMD EPYC).", "single points in r²SCAN and r²SCAN+rVV10 in VASP, with Bader charges by critic2, and r²SCAN's levels on the fine mesh, 8 runs (95 to 97 atoms): 759 to 3,301 s each on 32 vCPUs (AMD EPYC, Intel Xeon).", "a PBEsol single point in VASP, on the coarse mesh, 8 runs (95 to 97 atoms): 207 to 347 s each on 16 vCPUs (AMD EPYC).", "a RPBE single point in VASP, on the coarse mesh, 8 runs (95 to 97 atoms): 299 to 573 s each on 16 vCPUs (AMD EPYC, Intel Xeon).", "a search for forms and paths with the learned potential PET-OMat-S 1.0, which only proposes structures (97 atoms): 1,216 s on 8 vCPUs (Intel Xeon).", "a search for forms and paths with the learned potential PET-MAD-S 1.6, which only proposes structures (97 atoms): 1,148 s on 8 vCPUs (AMD EPYC).", "the choice of the next runs, with any further paths from the learned potential PET-OMat-S 1.0, 9 runs: 3 to 8 s each on 4 vCPUs (AMD EPYC).", "a r²SCAN single point in VASP, to screen a proposed structure, 64 runs (97 atoms): 209 to 969 s each on 16 vCPUs (AMD EPYC, Intel Xeon).", "a r²SCAN relaxation in VASP, with the guest's force constants, 5 runs (96 to 97 atoms): 693 to 1,172 s each on 32 vCPUs (AMD EPYC, Intel Xeon).", "a r²SCAN search for a saddle in VASP, with the guest's force constants and a descent to its ends, 2 runs (97 atoms): 3,170 to 4,821 s each on 32 vCPUs (AMD EPYC).", "PBEsol single points in VASP, with and without spin, 4 runs (96 to 97 atoms): 553 to 1,061 s each on 16 vCPUs (AMD EPYC).", "a search for single sites' forms with the learned potential PET-MAD-S 1.6, which only proposes structures, 2 runs (95 atoms): 492 to 500 s each on 4 vCPUs (AMD EPYC).", "a search for single sites' forms with the learned potential PET-OMat-S 1.0, which only proposes structures, 2 runs (95 atoms): 286 to 369 s each on 4 vCPUs (AMD EPYC).", "a r²SCAN relaxation in VASP, 2 runs (95 atoms): 400 to 449 s each on 32 vCPUs (AMD EPYC).", "a search for the guest's forms at a vacancy with the learned potential PET-OMat-S 1.0, which only proposes structures, 4 runs (96 atoms): 89 to 158 s each on 8 vCPUs (AMD EPYC, Intel Xeon).", "a search for the guest's forms at a vacancy with the learned potential PET-MAD-S 1.6, which only proposes structures, 2 runs (96 atoms): 161 to 169 s each on 8 vCPUs (AMD EPYC)."]}